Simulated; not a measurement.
{"formula": "FrK2Ag3Bi2", "space_group": "R-3m", "property": "band gap", "method": {"name": "HSE06, without phonons or spin–orbit coupling, but for the values that name the coupling", "program": "dft", "known_error": "In our tests on 56 compounds of Tl, Pb or Bi, HSE06 without spin–orbit coupling missed the measured gap by 0.5 eV on average, and was usually too wide."}, "notes": ["HSE06's band edges were sought on its k-mesh, at points where the ground state's bands lie at or near their edges, and where its own levels pointed to a narrower gap. So a place that symmetry doesn't fix is usually taken from those bands, and is only rough.", "The change that spin–orbit coupling makes to the gap is from HSE06 made self-consistent with it.", "In our tests on 16 gaps under 4 eV, HSE06 with the coupling was 0.2 eV narrower than measured on average, and it can be 1 eV narrower in an ionic crystal.", "Coordinates of k are in the reciprocal axes of the conventional cell.", "The remaining notes are on the crystal's structure and ground state.", "Nearly all the compounds of Fr from which the hull is built are copies of like elements' compounds, so a missing competing phase is likelier than usual."], "values": {"band_gap_eV": 1.37, "gap_type": "indirect", "valence_top_at": "near k = (0.14, 0.43, 1)", "conduction_bottom_at": "zone-boundary point k = (0, 0, 1.5)", "least_direct_gap_eV": 1.46, "least_direct_gap_at": "zone-boundary point k = (0, 0, 1.5)", "band_gap_with_spin_orbit_eV": 1.04, "gap_type_with_spin_orbit": "direct, or nearly so", "least_direct_gap_with_spin_orbit_eV": 1.04}, "structure": {"cell": {"a": 6.287, "c": 23.369}, "sites": [["Fr", "3a", 0, 0, 0], ["K", "6c", 0, 0, 0.4167], ["Ag", "9d", 0.5, 0, 0.5], ["Bi", "6c", 0, 0, 0.2572]], "relaxed_in": "r²SCAN+rVV10", "starting_structure": "a guess, made by putting other elements into another crystal's structure, with its cell estimated from like compounds, by learned potentials and a fit to DFT's volumes"}, "ground_state": {"method": "r²SCAN+rVV10", "program": "dft", "energy_above_hull_meV_per_atom": 0, "band_gap_eV": 1.14, "band_gap_with_spin_orbit_eV": 0.84, "magnetic_order": "none"}, "run_times": {"this_property": ["HSE06 single point with band energies (8 atoms, 108 k-points, bands at 5 k-points): 35 s on 32 vCPUs (AMD EPYC).", "HSE06 single point with band energies (8 atoms, 16 k-points, bands at 2 k-points): 13 s on 16 vCPUs (AMD EPYC).", "HSE06+SOC single point with band energies (8 atoms, 16 k-points, bands at 2 k-points): 3.1 min on 32 vCPUs (AMD EPYC).", "Together these used 2.0 vCPU-hours."]}}